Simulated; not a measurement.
{"material": "I4/mmm NbPd₃(112) on R-3m CuAlO₂(11-20)", "family": "metals on semiconductors and insulators", "design": {"substrate": "CuAlO2", "film": "NbPd3", "fit": 1}, "method": "One abrupt interface between two stoichiometric slabs in vacuum, at 0 K, with the film strained to the substrate. Indices are on the axes of each space group's standard setting. Each crystal was relaxed beforehand in r²SCAN+rVV10 in VASP. The learned potential PET-MAD ranked its faces and endings, and with D3 chose the arrangement, and but for magnetic metals and some other magnets set the film's thinning and inner displacements and each slab's far face, which DFT holds as they are. r²SCAN+rVV10 in our DFT code (PAW, 480 eV, dipole correction) relaxed up to 6 Å on each side of the interface, and the same atoms of each slab alone, for up to three pairs of endings. The values are those of the pair with the highest work of separation less the cost of its two cuts, which is the potential's less what the bare slabs gain in DFT. Band edges are those of the unstrained bulk crystals in HSE06, plus any spin–orbit shift from r²SCAN in VASP, lined up by the atoms' potentials in each slab's middle, and followed to the interface along any field there.", "check_against_measurements": {"summary": "The barriers were compared with published measurements on 249 pairs, whatever face was measured and with a pair's two barriers related by its measured gap, and were 0.45 eV off for electrons and 0.53 for holes (root mean square), with the largest misses on wide gaps. Their differences between two substrates under one metal beat predicting none, though for electrons only narrowly without the gaps of over 5 eV, but those between two metals on one substrate didn't: they were 0.44 eV off against 0.38, though 70% of those measured at 0.2 eV or more had the right sign. The works were compared with those of 62 pairs, mostly from liquid drops on ceramics or glass and then raised by 28% (the median by which the solid metals' calculated surface energies exceed their liquids' measured surface tensions), and were 0.76 J/m² too high on average, most of all on nitrides, SiC and diamond, and their differences were worse than predicting none (1.04 against 0.54 J/m²). The dipole is unchecked. Where two metals' barriers were calculated to differ by 0.65 eV or more, the measured difference was typically a third of that, so a ranking of metals is the calculation's, and may not hold in real contacts. The 25 electron barriers that were calculated at 0.6 eV or less, with 1.5 eV or more for holes, were 0.5 eV too low on average. About a fifth of the library was added after this comparison: most of its magnets, ordered alloys and semimetals, every crystal of over 24 atoms, and those with Pr, Nd or a noble gas. Eleven electron barriers with those metals, seven of them Cr's, were then 0.77 eV off, or 0.43 without Cr on BN, which was 2.2 eV too low. Three more were stopped unfinished.", "properties": {"electron barrier": {"bar": "missed, with an error in a change of substrate of 0.63 eV, against a bar of 0.40 and 1.31 for predicting no change", "least_change_taken_as_resolved": "0.65 eV"}, "hole barrier": {"bar": "missed, with an error in a change of substrate of 0.80 eV, against a bar of 0.40 and 1.71 for predicting no change", "least_change_taken_as_resolved": "0.8 eV"}}, "failed": {"a barrier's change between two metals on one substrate": "an error of 0.44 eV, against a bar of 0.40 and 0.38 for predicting no change", "work of separation": "an error in a change of 1.04 J/m², against a bar of 0.45 and 0.54 for predicting no change"}}, "known_limit": "Against measurements of liquid metals on crystals with a gap, this method's works of separation did worse than predicting no change. They are those of ideal, clean faces, and can be many times the measured ones, above all on diamond, SiC and nitrides. Our DFT code often warns that a k-mesh, which is shifted off Γ, lacks the crystal's symmetry. For 107 bulk crystals with that warning, the HSE06 gaps were within 0.1 eV of VASP's. Its effect on the slabs is untested.", "warnings": ["Nothing tests how far the two crystals would react in time, or whether this interface could be grown. Other faces, endings or oxygen contents can give very different values."], "caution": "Some of these results are doubtful; see the notes after them.", "substrate": {"formula": "CuAlO2", "space_group": "R-3m", "lattice_lengths_A": [2.834, 2.834, 16.945], "face": "(11-20)", "cells_in_the_ending": 1, "outer_planes_before_relaxing": "CuAlO₂, CuAlO₂ at 1.4 Å, CuAlO₂ at 2.8 Å", "on_the_relaxed_bare_face": "each element's outermost atom lies at a depth of 0.0 Å for O, 0.1 Å for Cu and 0.3 Å for Al", "hse06_gap_eV": 3.5, "r2scan_rvv10_gap_without_spin_orbit_coupling_eV": 2.24, "spin_orbit_coupling_included": true, "bare_ionisation_energy_eV": 5.56, "bare_electron_affinity_eV": 2.06}, "film": {"formula": "NbPd3", "space_group": "I4/mmm", "lattice_lengths_A": [3.896, 3.896, 7.995], "face": "(112)", "cells_in_the_ending": 1, "outer_planes_before_relaxing": "NbPd₃, NbPd₃ at 2.3 Å", "on_the_relaxed_bare_face": "each element's outermost atom lies at a depth of 0.0 Å for Pd and 0.2 Å for Nb", "note": "The lattice lengths are the unstrained crystal's, and the bare levels the strained film's.", "bare_work_function_eV": 4.89}, "fit": "3 cells of NbPd₃(112) on 3 of CuAlO₂(11-20), with [11-1] along [1-100], in 83.2 Å² and 228 atoms; the film is strained by +2.5% and +1.1% in the plane and −1.1% along its normal", "values": {"electron_barrier_eV": 1.44, "hole_barrier_eV": 2.05, "work_of_separation_J_per_m2": 1.8, "shortest_distance_across_A": 1.98, "interface_dipole_eV": 1.39}, "standard_errors": {}, "definitions": {"electron_barrier_eV": "The substrate's conduction edge less the Fermi level.", "hole_barrier_eV": "The Fermi level less the substrate's valence edge.", "work_of_separation_J_per_m2": "The energy to part the interface into two relaxed slabs, with the film still strained.", "shortest_distance_across_A": "The shortest distance between an atom of the substrate and one of the film.", "interface_dipole_eV": "How far joining raises the film's levels against the substrate's, from where a common vacuum level puts them."}, "search": ["the learned potential PET-MAD, with D3's dispersion, relaxed 32 placings, and has a work of separation of 1.91 J/m² for this one", "CuAlO₂ ends, before relaxing and in one cell of its face, in CuAlO₂, CuAlO₂ at 1.4 Å, CuAlO₂ at 2.8 Å", "NbPd₃ ends, before relaxing and in one cell of its face, in NbPd₃, NbPd₃ at 2.3 Å"], "other_endings": [], "bonding": "shortest distance across 1.98 Å (Nb–O, the film's atom first); contacts within 1.17 times their covalent radii and 0.7 Å of both atoms' shortest: Nb–O 3.6 per nm² at 1.98–2.20 Å, Pd–Al 4.8 per nm² at 2.41–3.01 Å, Pd–Cu 7.2 per nm² at 2.56–3.05 Å", "structure": {"cell_A": [[4.909, 0.0, 0.0], [0.0, 16.945, 0.0], [0.0, 0.0, 44.8]], "symbols": "Cu Al O O Cu Al O O Cu Al O O Cu Al O O Cu Al O O Cu Al O O Cu Al O O Cu Al O O Cu Al O O Cu Al O O Cu Al O O Cu Al O O Cu Al O O Cu Al O O Cu Al O O Cu Al O O Cu Al O O Cu Al O O Cu Al O O Cu Al O O Cu Al O O Cu Al O O Cu Al O O Cu Al O O Cu Al O O Cu Al O O Cu Al O O Cu Al O O Cu Al O O Cu Al O O Cu Al O O Cu Al O O Cu Al O O Cu Al O O Cu Al O O Cu Al O O Cu Al O O Cu Al O O Cu Al O O Nb Pd Pd Pd Nb Pd Pd Pd Nb Pd Pd Pd Nb Pd Pd Pd Nb Pd Pd Pd Nb Pd Pd Pd Nb Pd Pd Pd Nb Pd Pd Pd Nb Pd Pd Pd Nb Pd Pd Pd Nb Pd Pd Pd Nb Pd Pd Pd Nb Pd Pd Pd Nb Pd Pd Pd Nb Pd Pd Pd Nb Pd Pd Pd Nb Pd Pd Pd Nb Pd Pd Pd", "substrate_atoms": 156, "positions_from_the_learned_potential_A": [[1.64, 5.64, 7.2], [3.27, 2.82, 7.39], [1.82, 3.78, 7.14], [4.73, 1.85, 7.14], [4.09, 5.65, 8.67], [0.82, 2.82, 8.47], [4.14, 3.81, 8.62], [2.4, 1.83, 8.62], [1.64, 5.65, 10.01], [3.27, 2.82, 10.07], [1.65, 3.78, 10.0], [4.89, 1.86, 10.0], [4.09, 5.65, 11.45], [0.82, 2.82, 11.42], [4.09, 3.79, 11.45], [2.45, 1.86, 11.45], [1.64, 5.65, 12.86], [3.27, 2.82, 12.86], [1.64, 3.79, 12.86], [4.91, 1.86, 12.86], [4.09, 5.65, 14.28], [0.82, 2.82, 14.28], [4.09, 3.79, 14.28], [2.45, 1.86, 14.28], [1.64, 5.65, 15.69], [3.27, 2.82, 15.69], [1.64, 3.79, 15.69], [4.91, 1.86, 15.69], [4.09, 5.65, 17.11], [0.82, 2.82, 17.11], [4.09, 3.79, 17.11], [2.45, 1.86, 17.11], [1.64, 5.65, 18.53], [3.27, 2.82, 18.53], [1.64, 3.79, 18.53], [4.91, 1.86, 18.53], [4.06, 5.64, 19.95], [0.81, 2.83, 19.96], [4.08, 3.78, 19.96], [2.44, 1.86, 19.97], [1.59, 5.66, 21.37], [3.24, 2.83, 21.37], [1.62, 3.8, 21.35], [4.88, 1.88, 21.44], [3.98, 5.72, 22.75], [0.79, 2.9, 22.84], [4.08, 3.85, 22.79], [2.4, 1.92, 22.88], [0.08, 0.1, 24.2], [3.18, 3.05, 24.18], [1.64, 3.97, 24.03], [4.73, 1.96, 24.37], [3.27, 11.29, 7.2], [0.0, 8.47, 7.39], [3.46, 9.43, 7.14], [1.45, 7.5, 7.14], [0.82, 11.29, 8.67], [2.45, 8.47, 8.47], [0.87, 9.46, 8.62], [4.04, 7.48, 8.62], [3.27, 11.3, 10.01], [4.91, 8.47, 10.07], [3.29, 9.43, 10.0], [1.62, 7.51, 10.0], [0.82, 11.3, 11.45], [2.45, 8.47, 11.42], [0.82, 9.44, 11.45], [4.09, 7.5, 11.45], [3.27, 11.3, 12.86], [4.91, 8.47, 12.86], [3.27, 9.43, 12.86], [1.64, 7.51, 12.86], [0.82, 11.3, 14.28], [2.45, 8.47, 14.28], [0.82, 9.43, 14.28], [4.09, 7.51, 14.28], [3.27, 11.3, 15.69], [4.91, 8.47, 15.69], [3.27, 9.43, 15.69], [1.64, 7.51, 15.69], [0.82, 11.3, 17.11], [2.45, 8.47, 17.11], [0.82, 9.43, 17.11], [4.09, 7.51, 17.11], [3.27, 11.3, 18.53], [4.91, 8.47, 18.53], [3.27, 9.43, 18.53], [1.64, 7.51, 18.53], [0.82, 11.31, 19.94], [2.42, 8.49, 19.9], [0.79, 9.44, 19.95], [4.05, 7.5, 19.94], [3.3, 11.36, 21.33], [4.82, 8.47, 21.32], [3.22, 9.5, 21.26], [1.55, 7.54, 21.39], [0.82, 11.33, 22.95], [2.36, 8.64, 22.62], [0.7, 9.43, 22.8], [3.89, 7.58, 22.74], [1.07, 5.66, 24.4], [4.57, 8.75, 24.13], [2.97, 9.48, 24.05], [0.55, 7.38, 24.84], [0.0, 16.94, 7.2], [1.64, 14.12, 7.39], [0.18, 15.08, 7.14], [3.09, 13.15, 7.14], [2.45, 16.94, 8.67], [4.09, 14.12, 8.47], [2.51, 15.11, 8.62], [0.77, 13.13, 8.62], [0.0, 16.94, 10.01], [1.64, 14.12, 10.07], [0.01, 15.08, 10.0], [3.26, 13.16, 10.0], [2.46, 16.94, 11.45], [4.09, 14.12, 11.42], [2.46, 15.09, 11.45], [0.81, 13.15, 11.45], [4.91, 16.95, 12.86], [1.64, 14.12, 12.86], [4.91, 15.08, 12.86], [3.27, 13.16, 12.86], [2.45, 16.95, 14.28], [4.09, 14.12, 14.28], [2.45, 15.08, 14.28], [0.82, 13.16, 14.28], [4.91, 16.95, 15.69], [1.64, 14.12, 15.69], [4.91, 15.08, 15.69], [3.27, 13.16, 15.69], [2.45, 16.95, 17.11], [4.09, 14.12, 17.11], [2.45, 15.08, 17.11], [0.82, 13.16, 17.11], [4.91, 16.95, 18.53], [1.64, 14.12, 18.53], [4.91, 15.08, 18.53], [3.27, 13.16, 18.53], [2.48, 0.0, 19.96], [4.14, 14.13, 19.96], [2.5, 15.09, 19.96], [0.87, 13.16, 19.97], [0.04, 0.02, 21.41], [1.73, 14.14, 21.38], [0.11, 15.1, 21.36], [3.37, 13.2, 21.41], [2.51, 0.06, 22.92], [4.26, 14.2, 22.84], [2.63, 15.13, 22.82], [0.98, 13.18, 22.86], [3.28, 11.32, 24.22], [1.79, 14.25, 24.19], [0.25, 15.22, 24.06], [3.51, 13.18, 24.26], [1.63, 10.23, 37.45], [1.6, 7.4, 37.66], [4.0, 11.65, 37.61], [3.99, 8.82, 37.62], [3.15, 13.05, 35.49], [3.2, 10.23, 35.39], [0.72, 8.82, 35.38], [0.72, 11.64, 35.38], [4.76, 10.23, 33.16], [4.76, 13.05, 33.16], [2.31, 11.64, 33.16], [2.31, 8.81, 33.16], [1.39, 13.06, 30.94], [1.42, 10.25, 30.93], [3.88, 8.84, 30.94], [3.86, 11.65, 30.94], [3.02, 10.26, 28.65], [2.98, 13.04, 28.68], [0.5, 11.67, 28.69], [0.57, 8.83, 28.72], [4.32, 13.12, 26.23], [4.65, 10.27, 26.4], [2.26, 8.85, 26.54], [2.05, 11.68, 26.48], [1.63, 4.59, 37.45], [1.6, 1.76, 37.66], [4.0, 6.0, 37.61], [3.99, 3.17, 37.62], [3.15, 7.4, 35.49], [3.2, 4.58, 35.39], [0.72, 3.17, 35.38], [0.72, 5.99, 35.38], [4.76, 4.58, 33.16], [4.76, 7.4, 33.16], [2.31, 5.99, 33.16], [2.31, 3.17, 33.16], [1.41, 7.41, 30.99], [1.43, 4.56, 30.95], [3.87, 3.15, 30.93], [3.88, 5.98, 30.94], [3.08, 4.55, 28.68], [3.0, 7.44, 28.76], [0.6, 5.97, 28.75], [0.57, 3.12, 28.71], [4.7, 7.34, 26.67], [4.62, 4.51, 26.46], [2.2, 3.14, 26.48], [2.33, 5.98, 26.61], [1.63, 15.88, 37.45], [1.6, 13.05, 37.66], [4.0, 0.35, 37.61], [3.99, 14.47, 37.62], [3.15, 1.76, 35.49], [3.2, 15.88, 35.39], [0.72, 14.47, 35.38], [0.72, 0.34, 35.38], [4.76, 15.88, 33.16], [4.76, 1.76, 33.16], [2.31, 0.35, 33.16], [2.31, 14.46, 33.16], [1.41, 1.74, 30.95], [1.39, 15.89, 30.94], [3.83, 14.47, 30.94], [3.86, 0.34, 30.92], [3.01, 15.91, 28.66], [3.01, 1.72, 28.63], [0.55, 0.33, 28.66], [0.48, 14.45, 28.76], [4.63, 1.73, 26.43], [4.45, 15.81, 26.47], [1.98, 14.43, 26.58], [2.12, 0.34, 26.35]], "relaxed_positions_A": [[1.64, 5.64, 7.2], [3.27, 2.82, 7.39], [1.82, 3.78, 7.14], [4.73, 1.85, 7.14], [4.09, 5.65, 8.67], [0.82, 2.82, 8.47], [4.14, 3.81, 8.62], [2.4, 1.83, 8.62], [1.64, 5.65, 10.01], [3.27, 2.82, 10.07], [1.65, 3.78, 10.0], [4.89, 1.86, 10.0], [4.09, 5.65, 11.45], [0.82, 2.82, 11.42], [4.09, 3.79, 11.45], [2.45, 1.86, 11.45], [1.64, 5.65, 12.86], [3.27, 2.82, 12.86], [1.64, 3.79, 12.86], [4.91, 1.86, 12.86], [4.09, 5.65, 14.28], [0.82, 2.82, 14.28], [4.09, 3.79, 14.28], [2.45, 1.86, 14.28], [1.64, 5.65, 15.69], [3.27, 2.82, 15.69], [1.64, 3.79, 15.69], [4.91, 1.86, 15.69], [4.09, 5.65, 17.11], [0.82, 2.82, 17.11], [4.09, 3.79, 17.11], [2.45, 1.86, 17.11], [1.64, 5.65, 18.53], [3.27, 2.82, 18.53], [1.64, 3.79, 18.53], [4.91, 1.86, 18.53], [4.06, 5.64, 19.95], [0.81, 2.83, 19.96], [4.08, 3.78, 19.95], [2.45, 1.86, 19.97], [1.58, 5.67, 21.37], [3.25, 2.84, 21.38], [1.62, 3.81, 21.34], [4.89, 1.89, 21.44], [3.98, 5.73, 22.72], [0.79, 2.91, 22.84], [4.08, 3.87, 22.78], [2.42, 1.94, 22.88], [0.07, 0.11, 24.17], [3.19, 3.1, 24.19], [1.64, 4.0, 24.01], [4.77, 1.97, 24.37], [3.27, 11.29, 7.2], [0.0, 8.47, 7.39], [3.46, 9.43, 7.14], [1.45, 7.5, 7.14], [0.82, 11.29, 8.67], [2.45, 8.47, 8.47], [0.87, 9.46, 8.62], [4.04, 7.48, 8.62], [3.27, 11.3, 10.01], [4.91, 8.47, 10.07], [3.29, 9.43, 10.0], [1.62, 7.51, 10.0], [0.82, 11.3, 11.45], [2.45, 8.47, 11.42], [0.82, 9.44, 11.45], [4.09, 7.5, 11.45], [3.27, 11.3, 12.86], [4.91, 8.47, 12.86], [3.27, 9.43, 12.86], [1.64, 7.51, 12.86], [0.82, 11.3, 14.28], [2.45, 8.47, 14.28], [0.82, 9.43, 14.28], [4.09, 7.51, 14.28], [3.27, 11.3, 15.69], [4.91, 8.47, 15.69], [3.27, 9.43, 15.69], [1.64, 7.51, 15.69], [0.82, 11.3, 17.11], [2.45, 8.47, 17.11], [0.82, 9.43, 17.11], [4.09, 7.51, 17.11], [3.27, 11.3, 18.53], [4.91, 8.47, 18.53], [3.27, 9.43, 18.53], [1.64, 7.51, 18.53], [0.82, 11.31, 19.94], [2.42, 8.49, 19.9], [0.78, 9.44, 19.94], [4.04, 7.5, 19.94], [3.3, 11.36, 21.34], [4.81, 8.47, 21.34], [3.21, 9.5, 21.25], [1.54, 7.54, 21.38], [0.84, 11.34, 22.84], [2.35, 8.65, 22.62], [0.69, 9.45, 22.78], [3.88, 7.59, 22.75], [1.09, 5.69, 24.38], [4.57, 8.8, 24.16], [2.97, 9.52, 24.01], [0.57, 7.41, 24.82], [0.0, 16.94, 7.2], [1.64, 14.12, 7.39], [0.18, 15.08, 7.14], [3.09, 13.15, 7.14], [2.45, 16.94, 8.67], [4.09, 14.12, 8.47], [2.51, 15.11, 8.62], [0.77, 13.13, 8.62], [0.0, 16.94, 10.01], [1.64, 14.12, 10.07], [0.01, 15.08, 10.0], [3.26, 13.16, 10.0], [2.46, 16.94, 11.45], [4.09, 14.12, 11.42], [2.46, 15.09, 11.45], [0.81, 13.15, 11.45], [4.91, 16.95, 12.86], [1.64, 14.12, 12.86], [4.91, 15.08, 12.86], [3.27, 13.16, 12.86], [2.45, 16.95, 14.28], [4.09, 14.12, 14.28], [2.45, 15.08, 14.28], [0.82, 13.16, 14.28], [4.91, 16.95, 15.69], [1.64, 14.12, 15.69], [4.91, 15.08, 15.69], [3.27, 13.16, 15.69], [2.45, 16.95, 17.11], [4.09, 14.12, 17.11], [2.45, 15.08, 17.11], [0.82, 13.16, 17.11], [4.91, 16.95, 18.53], [1.64, 14.12, 18.53], [4.91, 15.08, 18.53], [3.27, 13.16, 18.53], [2.48, 0.01, 19.96], [4.14, 14.14, 19.96], [2.5, 15.1, 19.95], [0.87, 13.16, 19.97], [0.04, 0.03, 21.41], [1.73, 14.16, 21.38], [0.1, 15.11, 21.35], [3.37, 13.2, 21.41], [2.52, 0.07, 22.87], [4.25, 14.21, 22.85], [2.63, 15.15, 22.8], [0.97, 13.2, 22.84], [3.26, 11.36, 24.22], [1.81, 14.25, 24.2], [0.26, 15.24, 24.06], [3.5, 13.22, 24.27], [1.61, 10.22, 37.45], [1.58, 7.39, 37.66], [3.98, 11.63, 37.61], [3.98, 8.8, 37.62], [3.14, 13.04, 35.49], [3.18, 10.21, 35.39], [0.7, 8.8, 35.38], [0.7, 11.62, 35.38], [4.75, 10.21, 33.16], [4.75, 13.04, 33.16], [2.29, 11.63, 33.16], [2.29, 8.8, 33.16], [1.39, 13.05, 30.94], [1.43, 10.23, 30.92], [3.89, 8.82, 30.95], [3.87, 11.63, 30.94], [3.05, 10.24, 28.65], [2.98, 13.02, 28.72], [0.5, 11.65, 28.68], [0.56, 8.81, 28.7], [4.36, 13.1, 26.3], [4.67, 10.25, 26.39], [2.29, 8.82, 26.55], [2.09, 11.64, 26.52], [1.61, 4.57, 37.45], [1.58, 1.74, 37.66], [3.98, 5.98, 37.61], [3.98, 3.15, 37.62], [3.14, 7.39, 35.49], [3.18, 4.56, 35.39], [0.7, 3.16, 35.38], [0.7, 5.97, 35.38], [4.75, 4.56, 33.16], [4.75, 7.39, 33.16], [2.29, 5.98, 33.16], [2.29, 3.15, 33.16], [1.42, 7.4, 30.98], [1.43, 4.54, 30.94], [3.88, 3.14, 30.93], [3.88, 5.95, 30.95], [3.1, 4.53, 28.69], [3.0, 7.4, 28.79], [0.58, 5.96, 28.73], [0.56, 3.11, 28.69], [4.72, 7.35, 26.64], [4.63, 4.52, 26.43], [2.23, 3.12, 26.5], [2.32, 5.95, 26.61], [1.61, 15.86, 37.45], [1.58, 13.04, 37.66], [3.98, 0.33, 37.61], [3.98, 14.45, 37.62], [3.14, 1.74, 35.49], [3.18, 15.86, 35.39], [0.7, 14.45, 35.38], [0.7, 0.32, 35.38], [4.75, 15.86, 33.16], [4.75, 1.74, 33.16], [2.29, 0.33, 33.16], [2.29, 14.45, 33.16], [1.41, 1.73, 30.94], [1.39, 15.87, 30.95], [3.84, 14.46, 30.94], [3.86, 0.32, 30.92], [3.0, 15.88, 28.66], [2.99, 1.7, 28.68], [0.54, 0.32, 28.67], [0.48, 14.44, 28.75], [4.66, 1.72, 26.42], [4.46, 15.81, 26.46], [2.01, 14.41, 26.59], [2.13, 0.31, 26.4]], "largest_force_eV_per_A": 0.065}, "notes_on_the_results": {"warnings": ["The joined cell has rearranged, moving an atom of O in CuAlO₂ by 1.2 Å, and another search could end elsewhere."]}, "run_times": ["structure search with the learned potential PET-MAD and D3 (228 atoms): 950 s on 16 vCPUs (AMD EPYC).", "r²SCAN+rVV10 potentials and edges of a bulk crystal in our DFT code (4 atoms): 5 s on 16 vCPUs (AMD EPYC).", "HSE06 band edges of a bulk crystal in our DFT code (4 atoms): 6 s on 16 vCPUs (AMD EPYC).", "r²SCAN+rVV10 relaxation of a slab in our DFT code, 3 runs (72 to 228 atoms): 115 to 1,316 s each on 16 vCPUs (AMD EPYC, Intel Xeon).", "r²SCAN+rVV10 single point of a slab in our DFT code (228 atoms): 491 s on 60 vCPUs (AMD EPYC).", "r²SCAN+rVV10 single point of a slab in our DFT code, 2 runs (72 to 156 atoms): 313 to 318 s each on 16 vCPUs (AMD EPYC, Intel Xeon)."]}